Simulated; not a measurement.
{"property": "nucleation of a metal on a surface: a small cluster, flat against heaped", "metal": "Mg", "atoms": 5, "substrate": "monolayer WSe₂", "series": ["Mg clusters on monolayer WSe₂, by the number of atoms", "Clusters of 5 atoms on monolayer WSe₂, by the metal", "Clusters of 5 Mg atoms, by the substrate"], "slab": "It's one free-standing layer. Its cell has 48 atoms.", "method": "Plane-wave PAW DFT, with a dipole correction, a 2×2 k-mesh and 0.03 eV of Gaussian smearing, from which the energies are extrapolated to none. r²SCAN+rVV10 (cutoff 450 eV) chose the structures. PBEsol (420 eV) and rev-vdW-DF2 (420 eV) relaxed those again wherever they give a value, with no wider search. Each of these has its own lattice constant. In the DFT code each final energy had a search for lower electronic states with collinear spins, which doesn't try every magnetic order. There is no spin–orbit, zero-point or thermal term, and no vibrations were calculated. The free atom is in each method's lowest state, which needn't be the real atom's.", "search": "The learned potentials PET-MAD-S v1.6.0 and PET-OMat-S v1.0.0 (with D3) and a third one relaxed 470 random, grown and altered starts, and any that split or came within 4.3 Å of its periodic image was dropped. r²SCAN+rVV10 at 450 eV on a 1×1 k-mesh shifted off Γ began to relax 22 of their low structures, and went on with 8, of which 4 had the full settings. A potential also chose some of the relaxations' steps, but every structure here ends on DFT's own forces (at most 0.06 eV/Å, or 0.08 in the other relaxed methods).", "definitions": "A cluster is heaped if an atom sits on top of others, or stands over 1.2 Å above one and clearly further from the slab, so an upright one counts. Any other is called flat, and can be tilted, puckered or even three-dimensional. Either may be a saddle. One under which a bond of the slab has parted counts apart, as reacted. Reactions, alloying and defects weren't searched for. But for their difference, the energies are of the lower of flat and heaped, and a positive binding is a gain.", "known_errors": "This method missed our own marks against measurements. In r²SCAN+rVV10, dimers' binding on metals had a median error of 47% (0.09 eV; always guessing the measured median gives 34%), too strong in 6 of 14, with the right sign in 10 of 11 changes over 0.1 eV. Lone atoms' binding, nearly all on metals, had a median error of 26% (0.53 eV; always guessing the measured median gives 15%), too strong in 21 of 26, with the right sign in 48 of 62 changes over 0.1 eV. Whether the flat cluster of six is the lower gave the observed wetting in 50 of 59 pairs, and wrongly said 'wets' in 9 and 'does not wet' in 0, while guessing that metals alone are wetted gets 50. No nitride, silica or passivated face was among these. A search of twice the effort from another seed, on 25 random pairs of this sort, ended over 0.1 eV lower for 8 of 129 structures and as much higher for 1 (by at most 1.2 eV, or 11% of that one's binding against free atoms). It found 6 forms that the first hadn't, and missed 3. With a denser mesh (and a metal one layer thicker) or a wider sheet, the binding per atom of 12 clusters of four against free atoms moved by at most 0.09 eV (2%). Heaped less flat moved by at most 0.11 eV (10% of its mean size), but for one case whose new search missed the lowest heap, by 2.0 eV.", "doubts": ["Some of these results are doubtful; see the notes after them."], "energies_eV": {"heaped less flat, for the whole cluster (positive if flat is lower)": {"r²SCAN+rVV10": 0.22, "PBEsol": 0.32, "rev-vdW-DF2": 0.27}, "binding per atom, against lone adatoms": {"r²SCAN+rVV10": 0.47, "PBEsol": 0.45, "rev-vdW-DF2": 0.3}, "binding of the last atom, against a lone adatom": {"r²SCAN+rVV10": 0.76, "PBEsol": 0.73, "rev-vdW-DF2": 0.5}, "energy per atom over the bulk metal": {"r²SCAN+rVV10": 1.09, "PBEsol": 0.96, "rev-vdW-DF2": 0.81}, "binding per atom, against free atoms": {"r²SCAN+rVV10": 0.73, "PBEsol": 0.75, "rev-vdW-DF2": 0.56}, "binding against two clusters, of 3 and 2 atoms": {"r²SCAN+rVV10": 0.88, "PBEsol": 0.83, "rev-vdW-DF2": 0.58}}, "agreement_on_the_sign": {"heaped less flat, for the whole cluster (positive if flat is lower)": "all 3 methods agree", "binding per atom, against lone adatoms": "all 3 methods agree"}, "structures_in_r²SCAN+rVV10": {"surface_cell_ang": [[13.2, 0.0], [6.6, 11.43]], "flat": {"shape": "planar", "raised_atoms": 0, "distances_between_neighbours_ang": [3.02, 3.03, 3.16, 3.17, 3.17, 3.18, 3.19], "each_atom's_nearest_in_the_slab_ang": ["Se 2.94, Se 3.22, Se 3.23", "Se 2.94, Se 3.23, Se 3.24", "Se 2.95, Se 3.15, Se 3.15", "Se 2.95, Se 2.98, Se 3.06", "Se 2.95, Se 2.98, Se 3.06"], "heights_over_the_clean_slab's_highest_atom_but_H_ang": [2.48, 2.49, 2.45, 2.33, 2.33], "largest_move_of_a_slab_atom_but_H_ang": 0.06, "bader_charge_e": 2.34, "atoms'_Hirshfeld_moments_muB": [0.0, 0.0, 0.0, 0.0, 0.0], "moment_of_the_cell_muB": 0.0, "highest_filled_and_lowest_empty_level_on_the_mesh_from_the_vacuum_eV": [-3.74, -3.2], "binding_within_the_cluster_lifted_off_and_frozen_eV": 1.39, "binding_of_that_frozen_cluster_to_the_slab_eV": 2.25, "distance_to_its_periodic_image_ang": 6.9, "atoms_from_its_middle_ang": ["Mg -2.16 0.58 0.06", "Mg -0.58 -2.16 0.07", "Mg 1.02 0.59 0.03", "Mg 2.44 -2.25 -0.09", "Mg -0.72 3.24 -0.08"], "nearest_slab_atoms_ang": ["Se -0.81 1.41 -2.40", "Se 0.82 -1.40 -2.40", "Se 2.48 1.43 -2.40", "Se 4.14 -1.42 -2.39", "Se 0.84 4.30 -2.39", "Se 2.49 -4.27 -2.38", "Se -2.45 4.29 -2.38", "Se -2.47 -1.43 -2.44", "Se -4.11 1.41 -2.38", "Se -0.83 -4.27 -2.38"]}, "heaped": {"shape": "three-dimensional", "raised_atoms": 2, "distances_between_neighbours_ang": [3.02, 3.08, 3.08, 3.12, 3.13, 3.13, 3.13, 3.24, 3.26], "each_atom's_nearest_in_the_slab_ang": ["Se 2.96, Se 3.00, Se 3.08", "Se 4.80", "Se 2.91, Se 3.01, Se 3.01", "Se 2.93, Se 2.98, Se 3.05", "Se 4.44"], "heights_over_the_clean_slab's_highest_atom_but_H_ang": [2.33, 4.8, 2.32, 2.3, 4.13], "largest_move_of_a_slab_atom_but_H_ang": 0.04, "bader_charge_e": 1.71, "atoms'_Hirshfeld_moments_muB": [0.0, 0.0, 0.0, 0.0, 0.0], "moment_of_the_cell_muB": 0.0, "highest_filled_and_lowest_empty_level_on_the_mesh_from_the_vacuum_eV": [-3.77, -3.38], "binding_within_the_cluster_lifted_off_and_frozen_eV": 2.11, "binding_of_that_frozen_cluster_to_the_slab_eV": 1.3, "distance_to_its_periodic_image_ang": 9.5, "atoms_from_its_middle_ang": ["Mg 0.48 1.54 -0.84", "Mg 0.49 -0.31 1.63", "Mg 2.17 -1.23 -0.86", "Mg -1.09 -1.17 -0.88", "Mg -2.05 1.17 0.95"], "nearest_slab_atoms_ang": ["Se 0.63 -0.34 -3.17", "Se -2.70 -0.34 -3.18", "Se -1.04 2.54 -3.18", "Se 3.91 -0.35 -3.15", "Se 2.27 -3.18 -3.15", "Se -1.05 -3.20 -3.15", "Se 2.26 2.54 -3.15"]}}, "lone_adatom": {"binding_against_the_free_atom_eV": {"r²SCAN+rVV10": 0.26, "PBEsol": 0.3, "rev-vdW-DF2": 0.26}, "in_r²SCAN+rVV10": {"each_atom's_nearest_in_the_slab_ang": ["Se 3.09, Se 3.09, Se 3.09"], "heights_over_the_clean_slab's_highest_atom_but_H_ang": [2.44], "largest_move_of_a_slab_atom_but_H_ang": 0.02, "bader_charge_e": 0.48, "atoms'_Hirshfeld_moments_muB": [0.0], "moment_of_the_cell_muB": 0.0, "highest_filled_and_lowest_empty_level_on_the_mesh_from_the_vacuum_eV": [-4.45, -3.4]}}, "free_atom's_unpaired_electrons": {"r²SCAN+rVV10": 0.0, "PBEsol": 0.0, "rev-vdW-DF2": 0.0, "HSE06+D3(BJ)": 0.0}, "bulk_metal_cohesive_energy_eV": {"r²SCAN+rVV10": 1.82, "PBEsol": 1.72, "rev-vdW-DF2": 1.37}, "clean_slab_in_r²SCAN+rVV10": {"band_edges_from_the_vacuum_on_a_3x3_mesh_through_Gamma_eV": [-5.35, -3.64]}, "other_runs": "Those of the lone adatom, the clean slab and the other references are in this pair's record of two atoms, and each smaller cluster's in its own.", "notes_on_the_results": {"doubts": ["The program questioned the state or energy of the lone adatom in HSE06+D3(BJ) (dispersion_reference_change)."]}, "run_times": ["relaxations with a learned potential, and not DFT, 5 runs (53 atoms): 1 to 15 s each on one shared H100.", "search for a cluster's structures on the learned potential PET-MAD-S v1.6.0 (53 atoms): 399 s on 8 vCPUs (AMD EPYC).", "search for a cluster's structures on the learned potential PET-OMat-S v1.0.0 (53 atoms): 194 s on 8 vCPUs (AMD EPYC).", "r²SCAN+rVV10 points of a first look at a cluster, in the DFT code, 11 runs (53 atoms): 121 to 462 s each on 8 vCPUs (AMD EPYC, AMD EPYC 9755, Intel Xeon).", "r²SCAN+rVV10 points of a first look at a cluster (first steps chosen on PET-OMat-S v1.0.0, corrected to them), in the DFT code, 5 runs (53 atoms): 142 to 386 s each on 8 vCPUs (AMD EPYC, AMD EPYC 9755, Intel Xeon).", "r²SCAN+rVV10 points of a first look at a cluster (first steps chosen on PET-MAD-S v1.6.0, corrected to them), in the DFT code, 6 runs (53 atoms): 141 to 193 s each on 8 vCPUs (AMD EPYC, AMD EPYC 9755, Intel Xeon).", "r²SCAN+rVV10 points that relax a cluster (first steps chosen on PET-OMat-S v1.0.0, corrected to them), in the DFT code, 2 runs (53 atoms): 66 to 157 s each on 8 vCPUs (Intel Xeon).", "r²SCAN+rVV10 points that relax a cluster, in the DFT code, 6 runs (53 atoms): 54 to 103 s each on 8 vCPUs (AMD EPYC, Intel Xeon).", "r²SCAN+rVV10 points that relax a cluster, with the search for lower states (first steps chosen on PET-OMat-S v1.0.0, corrected to them), in the DFT code, 2 runs (53 atoms): 397 to 598 s each on 16 vCPUs (AMD EPYC, Intel Xeon).", "r²SCAN+rVV10 points that relax a cluster, with the search for lower states, in the DFT code, 2 runs (53 atoms): 1,197 to 1,653 s each on 16 vCPUs (Intel Xeon).", "PBEsol points that relax a cluster, with the search for lower states (first steps chosen on PET-OMat-S v1.0.0, corrected to them), in the DFT code (53 atoms): 147 s on 16 vCPUs (Intel Xeon).", "rev-vdW-DF2 points that relax a cluster, with the search for lower states (first steps chosen on PET-OMat-S v1.0.0, corrected to them), in the DFT code (53 atoms): 219 s on 16 vCPUs (AMD EPYC).", "r²SCAN+rVV10 single points of a cluster lifted off its slab, with the search for lower states, in the DFT code, 2 runs (5 atoms): 157 to 176 s each on 8 vCPUs (AMD EPYC, Intel Xeon).", "PBEsol points that relax a cluster, with the search for lower states, in the DFT code (53 atoms): 362 s on 16 vCPUs (Intel Xeon).", "rev-vdW-DF2 points that relax a cluster, with the search for lower states, in the DFT code (53 atoms): 515 s on 16 vCPUs (Intel Xeon)."]}